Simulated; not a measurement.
{"material": "Pm-3m Mg₃NF₃(100) on I4/mmm Ba₂SnO₄(001)", "family": "junctions of semiconductors and insulators", "design": {"substrate": "Ba2SnO4", "film": "Mg3NF3", "fit": 1}, "method": "One abrupt interface between two stoichiometric slabs in vacuum, at 0 K, with the film strained to the substrate. Indices are on the axes of each space group's standard setting. Each crystal was relaxed beforehand in r²SCAN+rVV10 in VASP. The learned potential PET-MAD ranked its faces and endings, and with D3 chose the arrangement, and but for magnetic metals and some other magnets set the film's thinning and inner displacements and each slab's far face, which DFT holds as they are. r²SCAN+rVV10 in our DFT code (PAW, 480 eV, dipole correction) relaxed up to 6 Å on each side of the interface, and the same atoms of each slab alone, for up to three pairs of endings. The values are those of the pair with the highest work of separation less the cost of its two cuts, which is the potential's less what the bare slabs gain in DFT. Band edges are those of the unstrained bulk crystals in HSE06, plus any spin–orbit shift from r²SCAN in VASP, lined up by the atoms' potentials in each slab's middle, and followed to the interface along any field there.", "check_against_measurements": {"summary": "The valence offsets were compared with published measurements on 103 pairs, whatever face was measured, and the conduction offsets on 40, many of them derived from measured gaps. They were 0.91 and 0.93 eV off (root mean square). Half of the valence offsets were within 0.38 eV, but 19 missed by over 1 eV, and the worst by 3.9 eV. Sorted afterwards, those with a face that is said to be made neutral by a partly filled plane, or with a warning of a field, did no better than predicting no change, and those with a gap of over 6 eV were about 1.2 eV off. The work and the dipole are unchecked. About a fifth of the library was added after this comparison: most of its magnets, ordered alloys and semimetals, every crystal of over 24 atoms, and those with Pr, Nd or a noble gas.", "properties": {"valence offset": {"bar": "missed, with a mean error in a change of 0.92 eV, against a bar of 0.35 and 1.76 for predicting no change", "least_change_taken_as_resolved": "0.95 eV"}, "conduction offset": {"bar": "missed, with a mean error in a change of 0.70 eV, against a bar of 0.35 and 1.42 for predicting no change", "least_change_taken_as_resolved": "0.95 eV"}}}, "known_limit": "Our DFT code often warns that a k-mesh, which is shifted off Γ, lacks the crystal's symmetry. For 107 bulk crystals with that warning, the HSE06 gaps were within 0.1 eV of VASP's. Its effect on the slabs is untested.", "warnings": ["Nothing tests how far the two crystals would react in time, or whether this interface could be grown. Other faces, endings or oxygen contents can give very different values."], "substrate": {"formula": "Ba2SnO4", "space_group": "I4/mmm", "lattice_lengths_A": [4.144, 4.144, 13.277], "face": "(001)", "cells_in_the_ending": 1, "outer_planes_before_relaxing": "BaO, SnO₂ at 2.1 Å", "on_the_relaxed_bare_face": "each element's outermost atom lies at a depth of 0.0 Å for O, 0.1 Å for Ba and 2.0 Å for Sn", "hse06_gap_eV": 4.42, "r2scan_rvv10_gap_without_spin_orbit_coupling_eV": 3.47, "spin_orbit_coupling_included": true, "bare_ionisation_energy_eV": 4.86, "bare_electron_affinity_eV": 0.44}, "film": {"formula": "Mg3NF3", "space_group": "Pm-3m", "lattice_lengths_A": [4.181, 4.181, 4.181], "face": "(100)", "cells_in_the_ending": 1, "outer_planes_before_relaxing": "MgF₂, Mg₂NF at 2.1 Å", "on_the_relaxed_bare_face": "each element's outermost atom lies at a depth of 0.0 Å for F, 0.1 Å for Mg and 2.1 Å for N", "note": "The lattice lengths are the unstrained crystal's, and the bare levels the strained film's.", "hse06_gap_eV": 5.48, "r2scan_rvv10_gap_without_spin_orbit_coupling_eV": 4.52, "spin_orbit_coupling_included": false, "bare_ionisation_energy_eV": 5.35, "bare_electron_affinity_eV": -0.13}, "fit": "1 cell of Mg₃NF₃(100) on 1 of Ba₂SnO₄(001), with [001] along [010], in 17.2 Å² and 56 atoms; the film is strained by −0.9% and −0.9% in the plane and +0.7% along its normal", "values": {"valence_offset_eV": 0.39, "conduction_offset_eV": 1.45, "work_of_separation_J_per_m2": 2.09, "shortest_distance_across_A": 1.97, "interface_dipole_eV": 0.88, "alignment": "staggered (type II), with the lower conduction edge in Ba₂SnO₄ and the higher valence edge in Mg₃NF₃"}, "standard_errors": {}, "definitions": {"valence_offset_eV": "The film's valence edge less the substrate's.", "conduction_offset_eV": "The film's conduction edge less the substrate's.", "work_of_separation_J_per_m2": "The energy to part the interface into two relaxed slabs, with the film still strained.", "shortest_distance_across_A": "The shortest distance between an atom of the substrate and one of the film.", "interface_dipole_eV": "How far joining raises the film's levels against the substrate's, from where a common vacuum level puts them."}, "search": ["the learned potential PET-MAD, with D3's dispersion, relaxed 32 placings of 2 pairs of endings, and has a work of separation of 2.19 J/m² for this one", "Ba₂SnO₄ ends, before relaxing and in one cell of its face, in BaO, SnO₂ at 2.1 Å", "Mg₃NF₃ ends, before relaxing and in one cell of its face, in MgF₂, Mg₂NF at 2.1 Å"], "other_endings": ["in the same DFT with Mg₃NF₃ ending in Mg₂NF, MgF₂ at 2.1 Å, which ranks 1.11 J/m² behind: valence offset +1.44 eV, conduction offset +2.50 eV, dipole +2.60 eV and work of separation 0.98 J/m², with a bare ionisation energy of 6.02 eV for Mg₃NF₃ and Mg–O nearest across (its joined cell's furthest atom, of Mg, moved 0.77 Å)"], "bonding": "shortest distance across 1.97 Å (Mg–O, the film's atom first); contacts within 1.17 times their covalent radii and 0.7 Å of both atoms' shortest: Mg–O 5.8 per nm² at 1.97 Å, F–Ba 23.3 per nm² at 2.91 Å", "structure": {"cell_A": [[4.144, 0.0, 0.0], [0.0, 4.144, 0.0], [0.0, 0.0, 51.84]], "symbols": "O Ba Sn O O Ba O O Ba Sn O O Ba O O Ba Sn O O Ba O Mg Mg N F Mg F F Mg Mg N F Mg F F Mg Mg N F Mg F F Mg Mg N F Mg F F Mg Mg N F Mg F F", "substrate_atoms": 21, "positions_from_the_learned_potential_A": [[4.14, 0.0, 6.63], [2.07, 2.07, 6.73], [4.14, 0.0, 8.67], [2.07, 0.0, 8.68], [4.14, 2.07, 8.68], [2.07, 2.07, 10.62], [4.14, 0.0, 10.74], [2.07, 2.07, 13.24], [0.0, 0.0, 13.36], [2.07, 2.07, 15.31], [0.0, 2.07, 15.31], [2.07, 0.0, 15.31], [4.14, 4.14, 17.26], [2.07, 2.07, 17.38], [0.0, 4.14, 19.88], [2.07, 2.07, 19.99], [0.0, 4.14, 21.94], [2.08, 4.14, 21.97], [0.01, 2.07, 21.97], [2.07, 2.07, 23.91], [0.0, 0.0, 23.99], [0.01, 2.07, 44.98], [2.08, 0.0, 44.98], [0.0, 0.0, 44.93], [2.08, 2.08, 45.21], [0.01, 0.0, 42.84], [2.08, 0.0, 42.83], [0.0, 2.08, 42.83], [0.01, 2.08, 40.72], [2.08, 0.0, 40.72], [0.01, 0.0, 40.72], [2.08, 2.08, 40.71], [0.01, 0.01, 38.61], [2.08, 0.01, 38.61], [0.01, 2.08, 38.61], [0.01, 2.08, 36.51], [2.08, 0.01, 36.51], [0.01, 0.01, 36.51], [2.08, 2.08, 36.51], [0.01, 0.01, 34.4], [2.08, 0.01, 34.4], [0.01, 2.08, 34.4], [0.01, 2.08, 32.3], [2.08, 0.01, 32.3], [0.01, 0.01, 32.3], [2.08, 2.08, 32.3], [0.01, 0.0, 30.19], [2.08, 0.0, 30.2], [0.01, 2.08, 30.2], [0.01, 2.07, 28.08], [2.08, 0.0, 28.08], [0.01, 0.0, 28.09], [2.08, 2.07, 28.1], [0.0, 0.0, 25.94], [2.08, 4.14, 26.01], [0.0, 2.07, 26.01]], "relaxed_positions_A": [[4.14, 0.0, 6.63], [2.07, 2.07, 6.73], [4.14, 0.0, 8.67], [2.07, 0.0, 8.68], [4.14, 2.07, 8.68], [2.07, 2.07, 10.62], [4.14, 0.0, 10.74], [2.07, 2.07, 13.24], [0.0, 0.0, 13.36], [2.07, 2.07, 15.31], [0.0, 2.07, 15.31], [2.07, 0.0, 15.31], [4.14, 4.14, 17.26], [2.07, 2.07, 17.38], [0.0, 4.14, 19.88], [2.07, 2.07, 20.01], [0.0, 4.14, 21.94], [2.08, 4.14, 21.96], [0.0, 2.07, 21.96], [2.08, 2.07, 23.94], [0.0, 0.0, 23.98], [0.0, 2.07, 44.98], [2.07, 0.0, 44.98], [-0.0, -0.0, 44.94], [2.07, 2.07, 45.21], [0.0, -0.0, 42.84], [2.07, 0.0, 42.83], [0.0, 2.07, 42.83], [0.0, 2.07, 40.73], [2.08, -0.0, 40.73], [0.01, 0.0, 40.72], [2.07, 2.07, 40.71], [0.01, 0.0, 38.62], [2.08, 0.0, 38.62], [0.01, 2.07, 38.62], [0.01, 2.07, 36.51], [2.08, 0.0, 36.51], [0.01, 0.0, 36.51], [2.08, 2.07, 36.51], [0.01, 0.0, 34.41], [2.08, 0.0, 34.41], [0.01, 2.07, 34.41], [0.01, 2.07, 32.3], [2.08, 0.0, 32.3], [0.01, 0.0, 32.3], [2.08, 2.07, 32.3], [0.01, 0.0, 30.19], [2.08, 0.0, 30.19], [0.01, 2.07, 30.19], [0.01, 2.07, 28.08], [2.08, 0.0, 28.08], [0.01, 0.0, 28.08], [2.08, 2.07, 28.06], [0.0, 0.0, 25.95], [2.08, 4.14, 25.99], [0.0, 2.07, 25.99]], "largest_force_eV_per_A": 0.017}, "run_times": ["structure search with the learned potential PET-MAD and D3 (56 atoms): 98 s on 16 vCPUs (Intel Xeon).", "r²SCAN+rVV10 potentials and edges of a bulk crystal in our DFT code, 2 runs (7 atoms): 5 to 17 s each on 16 vCPUs (AMD EPYC, Intel Xeon).", "HSE06 band edges of a bulk crystal in our DFT code, 2 runs (7 atoms): 4 to 8 s each on 16 vCPUs (Intel Xeon).", "r²SCAN+rVV10 relaxation of a slab in our DFT code, 5 runs (21 to 56 atoms): 28 to 119 s each on 16 vCPUs (AMD EPYC, Intel Xeon).", "r²SCAN+rVV10 single point of a slab in our DFT code, 5 runs (21 to 56 atoms): 13 to 89 s each on 16 vCPUs (AMD EPYC, Intel Xeon)."]}